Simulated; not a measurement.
{"series": "Pairs of Y on a site of Ca with a defect on a site of Ca in fluorite-type CaF2, at the charge 0", "what_changes": "the partner", "about": "These values are gathered from the members' own records, and the series may have further members that aren't given here. A pair of members is compared in the methods that have both. The methods disagree on it if two put it in opposite orders, each by more than any stated margin, and it's otherwise too close to tell if one is within that margin. Signs are counted likewise. A percentage is null where the mean size is within the margin. Agreement between methods doesn't show that they're right.", "quantities": [{"quantity": "the relaxation volume, in Å³", "methods_and_checks": ["Plane-wave PAW DFT, from supercells' stresses, with each method on its own lattice. Against measurements, and as a share of their mean size, HSE06 missed the volumes of 12 dopants in Si, Ge, GaAs and diamond by 20% on average, the pressure shifts of 16 levels in Si, Ge, GaAs and InP by 19%, and the traceless dipoles of 6 defects in Si and diamond by 26%, with every clear sign right. Most of those levels' shifts are largely the band's own. No other host was checked, and so no oxide or nitride."], "members": [{"member": "Na on a site of Ca", "HSE06": 0.7, "DD-r²SCAN": 0.4, "r²SCAN": 0.5}, {"member": "a vacancy of Ca", "HSE06": 6.2, "r²SCAN": 4.9, "HSEsol": 5.5}], "agreement": {"margin": 0.7, "all methods": {"on_each_member's_sign": {"agree": 1, "disagree": 0, "too_close_to_tell": 1}, "on_each_pair's_order": {"agree": 1, "disagree": 0}}, "r²SCAN against HSE06": {"on_each_member's_sign": {"agree": 1, "disagree": 0, "too_close_to_tell": 1}, "on_each_pair's_order": {"agree": 1, "disagree": 0}, "mean_difference": -0.75, "mean_absolute_difference_as_percent_of_the_mean_size": 21.7, "mean_absolute_difference_in_changes_between_members_as_percent_of_their_mean_size": 20.0}}}]}